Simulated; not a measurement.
{"formula": "RaAg6F12", "space_group": "R-3m", "property": "orbital make-up of the electronic states", "method": {"name": "r²SCAN, with Löwdin's projections of the states", "program": "our DFT code", "known_error": "In our tests on 61 crystals, our DFT code and VASP agreed within 0.05 eV on a centre and 1 point on a share nine times in ten, but another choice of orbitals often changes a share by 10 to 60% of itself, and typically moves a centre by 0.1 eV, or by 0.3 for an early metal's d and 0.7 for a metal's p."}, "notes": ["Our DFT code projects the states on free atoms' orbitals, made orthogonal by Löwdin's method, and our own script averages over energy, so counts and shares are approximate.", "A shell's centre is the mean energy of the middle 80% of its filled states, over all its element's atoms, and its marks are the means around their 10% and 90% points. Its count includes its share of the bonds, so a formally empty shell has one too.", "What a shell has below the lowest energy that is counted, as in the 2s bands of N, O and F, is left out, so its count can be short.", "Energies are from the valence-band top, and states are counted down to −12 eV. A shell may have gaps between its marks, so its centre is a mean and needn't be a level. Weight in a distant band can pull a mark far out, and the centre too.", "The shares of the highest filled and the lowest empty state are means over any states that are degenerate with them. Those within 0.3 eV can differ, since a flatter band nearby can outweigh that state.", "The rest of the states lies in shells that aren't named, such as most elements' outer s, or in no orbital, as between the atoms. Most metals' empty p shells aren't projected on, so their neighbours' counts and shares take in part of that weight.", "The empty d shell of Ra is projected on for the shares, and not for the counts.", "The d shell of Ra is wide enough to take in part of the neighbours' states, so its weight in the filled states can be too high.", "The values leave out spin–orbit coupling.", "The remaining notes are on the crystal's structure and ground state.", "Nearly all the compounds of Ra from which the hull is built are copies of like elements' compounds, so a missing competing phase is likelier than usual.", "r²SCAN can choose the wrong magnetic order, or give one to a crystal that really has none."], "caution": "The crystal's structure or ground state is in some doubt; see the notes after the results.", "values": {"filled_shells": {"Ag 4d": {"electrons_per_atom": 9.5, "centre_eV": -2.46, "lower_mark_eV": -5.0, "upper_mark_eV": -1.1}, "F 2p": {"electrons_per_atom": 5.7, "centre_eV": -3.76, "lower_mark_eV": -5.6, "upper_mark_eV": -1.6}}, "shares_within_0.3_eV_of_the_valence_band_top_percent": {"Ag 4d": 61, "F 2p": 35, "the rest": 4}, "shares_within_0.3_eV_of_the_conduction_band_bottom_percent": {"Ag 4d": 59, "F 2p": 38, "the rest": 3}, "shares_of_the_highest_filled_state_percent": {"Ag 4d": 59, "F 2p": 38, "the rest": 3}, "shares_of_the_lowest_empty_state_percent": {"Ag 4d": 60, "F 2p": 37, "Ra 6d": 1, "the rest": 3}}, "structure": {"cell": {"a": 11.239, "c": 7.732}, "sites": [["Ag", "18h", 0.1247, 0.8753, 0.6534], ["Ra", "3a", 0, 0, 0], ["F", "18f", 0.2512, 0, 0], ["F", "18h", 0.0833, 0.9167, 0.3268]], "relaxed_in": "r²SCAN", "starting_structure": "a guess, made by putting other elements into another crystal's structure, with its cell estimated from like compounds, by learned potentials and a fit to DFT's volumes"}, "ground_state": {"method": "r²SCAN", "program": "our DFT code", "energy_above_hull_meV_per_atom": 10, "magnetic_order": "antiferromagnetic"}, "notes_on_the_results": {"notes": ["The remaining notes are on the crystal's structure and ground state.", "In its magnetic order, a distortion strains the crystal by up to 0.4% and shifts atoms by up to 0.03 Å, which is averaged out in the structure that is given.", "The ground state's band edges weren't searched for again with spin–orbit coupling, so its gap with that may be too wide.", "Without a U, the gap in r²SCAN of a compound with moments on an open d shell can be several times too narrow."]}, "run_times": {"this_property": ["Our DFT code, r²SCAN single point with density of states, 2 runs (38 atoms, 60 k-points, 360-point k-mesh for the density of states, spin-polarised): 5.2 to 8.0 min each on 16 vCPUs (Intel Xeon).", "Of these, the runs added for the analysis of the shells (methods run: r²SCAN) used 84 vCPU-minutes.", "Of these, the runs added for the analysis of the band edges (methods run: r²SCAN) used 2.1 vCPU-hours.", "A calculation may also rest on runs that weren't added for it."]}}